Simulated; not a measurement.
{"property": "segregation of a dopant, solute or vacancy to a planar fault", "host": "Cu", "host_structure": "fcc", "fault": "top of the slip by 1/2[1 -1 0] on (1 1 0)", "guest": "Sb on a site of Cu", "series": ["Guests on sites of Cu at the top of the slip by 1/2[1 -1 0] on (1 1 0) in fcc Cu"], "definition": "A segregation energy is that of the cell with the guest at a site, less that with it at the reference, 10.8 Å from the fault's middle. A negative one means that the fault binds the guest. The crystal has slipped by 0.50 of the vector, where its energy is highest, so a negative one lowers the barrier to slip.", "method": "r²SCAN, with plane waves and PAW, in a fixed periodic cell of 136 sites, in which the faults lie 22 Å apart and the guest 8.8 Å from its images. The learned potential PET-MAD, which knows no charge, relaxed 15 starts, with the guest or its neighbours pushed off each site. r²SCAN relaxed every atom, from each ideal site, keeping each start's symmetry, with each atomic plane's centre held sideways. The plane waves faded out smoothly about a cutoff of 450 eV, with Gaussian smearing of 0.2 eV, and energies are taken to zero width. It was relaxed on 4×4×1 k-points, and its energy is on 7×7×2. The DFT code's search for lower electronic states ran on each final structure, on the coarser mesh, and included magnetic ones. PBEsol and RPBE repeated the main sites as single points on r²SCAN's structures, at 360 and 360 eV. The structures were scaled by 0.997 for PBEsol and 1.027 for RPBE, which brings the pure host to that functional's own volume. There is no spin–orbit coupling, and no vibration or temperature. Neighbours are listed out to 3.08 Å, or to 1.22 times the nearest one's distance if that is more.", "known_errors": "These segregation energies haven't been checked against measurements. Wider or longer cells, or denser k-meshes, moved the energies of ten substitutional solutes in nonmagnetic elemental metals by 0.005 eV (5%) on average, and at most by 0.02. Larger cells weren't tried in compounds. A search with three times the starts and no symmetry changed one of 13 cases drawn at random, none of them an interstitial, by over 0.01 eV. That was Ni in TiN, by 0.06, which can leave its site in several directions. A metal's expansion is an estimate, corrected by the finer mesh's stress and a guessed stiffness, and can differ by 0.05 Å from its relaxed structure's.", "segregation_energy_on_the_site_nearest_the_fault's_middle_eV": {"r2SCAN": -0.246, "PBEsol": -0.264, "RPBE": -0.229}, "agreement": "The methods agree on the sign. They span 0.035, or 14% of their mean size.", "sites": [{"height_ang": -0.75, "segregation_energy_eV": {"r2SCAN": -0.246, "PBEsol": -0.264, "RPBE": -0.229}, "r2SCAN": {"without_the_guest": {"neighbours_ang": "2 Cu at 2.328, 1 Cu at 2.465, 4 Cu at 2.476, 2 Cu at 2.528, 2 Cu at 2.932", "bader_charge_e": -0.02}, "neighbours_ang": "2 Cu at 2.457, 4 Cu at 2.603, 1 Cu at 2.648, 2 Cu at 2.653, 2 Cu at 2.946", "move_off_the_site_ang": 0.09, "bader_charge_e": 0.13, "segregation_on_the_coarser_mesh_eV": -0.273}}, {"height_ang": -1.9, "segregation_energy_eV": {"r2SCAN": -0.195, "PBEsol": -0.199, "RPBE": -0.158}, "r2SCAN": {"without_the_guest": {"neighbours_ang": "4 Cu at 2.476, 2 Cu at 2.528, 4 Cu at 2.551, 1 Cu at 2.557, 2 Cu at 2.932", "bader_charge_e": 0.01}, "neighbours_ang": "4 Cu at 2.581, 2 Cu at 2.617, 4 Cu at 2.656, 1 Cu at 2.705, 2 Cu at 2.914", "move_off_the_site_ang": 0.08, "bader_charge_e": 0.09, "segregation_on_the_coarser_mesh_eV": -0.226}}, {"height_ang": -3.21, "segregation_energy_eV": {"r2SCAN": -0.059}, "r2SCAN": {"without_the_guest": {"neighbours_ang": "1 Cu at 2.465, 1 Cu at 2.514, 4 Cu at 2.520, 2 Cu at 2.528, 4 Cu at 2.551", "bader_charge_e": 0.0}, "neighbours_ang": "1 Cu at 2.598, 2 Cu at 2.612, 4 Cu at 2.618, 4 Cu at 2.631, 1 Cu at 2.640", "move_off_the_site_ang": 0.03, "bader_charge_e": 0.09, "segregation_on_the_coarser_mesh_eV": -0.091}}, {"height_ang": -9.52, "segregation_energy_eV": {"r2SCAN": -0.011}, "r2SCAN": {"without_the_guest": {"neighbours_ang": "12 Cu at 2.529", "bader_charge_e": 0.0}, "neighbours_ang": "8 Cu at 2.616, 2 Cu at 2.618, 2 Cu at 2.636", "move_off_the_site_ang": 0.0, "bader_charge_e": 0.09, "segregation_on_the_coarser_mesh_eV": -0.026}}, {"height_ang": 10.78, "role": "the reference", "stands_at_eV": 0.0, "r2SCAN": {"without_the_guest": {"neighbours_ang": "12 Cu at 2.529", "bader_charge_e": 0.0}, "neighbours_ang": "2 Cu at 2.612, 8 Cu at 2.618, 2 Cu at 2.634", "move_off_the_site_ang": 0.0, "bader_charge_e": 0.08}}], "relaxation_volume_at_the_reference_from_the_cell's_pressure_r2SCAN_ang3": 11.3, "clean_fault_r2SCAN": {"energy_mJ_per_m2": 772, "expansion_along_the_normal_ang": 0.07, "volume_for_each_site_ang3": 11.47}, "perfect_crystal_r2SCAN": {"space_group": "Fm-3m (225)", "unstrained_cell_to_which_the_indices_refer": {"a_ang": 3.576, "b_ang": 3.576, "c_ang": 3.576, "alpha": 90.0, "beta": 90.0, "gamma": 90.0}, "bulk_modulus_at_fixed_shape_and_sites_GPa": 162}, "structures_r2SCAN": {"about": "The atoms are those nearest the guest, in Å from it, with z along the fault's normal.", "cell_ang": [[5.057, -7.151, 0.0], [5.057, 7.151, 0.0], [0.0, -1.788, 21.56]], "at_a_height_of_-0.75_ang": ["Sb 0.000 0.000 0.000", "Cu 0.000 -1.885 1.574", "Cu 0.000 1.888 1.571", "Cu 1.313 1.811 -1.329", "Cu -1.313 1.811 -1.329", "Cu -1.314 -1.812 -1.329", "Cu 1.314 -1.812 -1.329", "Cu 0.000 -0.002 -2.648", "Cu 2.651 0.000 -0.105", "Cu -2.651 0.000 -0.105", "Cu 1.269 0.003 2.659", "Cu -1.269 0.003 2.659", "Cu -2.519 -1.793 1.430", "Cu 2.519 -1.793 1.430", "Cu 2.521 1.794 1.430", "Cu -2.521 1.794 1.430", "Cu 0.000 -3.533 -0.105", "Cu 0.000 3.534 -0.109", "Cu 2.551 0.001 -2.589", "Cu -2.551 0.001 -2.589", "Cu 0.000 -1.802 3.971", "Cu 0.000 1.807 3.969", "Cu 2.526 3.577 -0.087", "Cu -2.526 3.577 -0.087", "Cu 0.000 3.560 -2.594", "Cu 0.000 -3.561 -2.592", "Cu 3.815 1.821 -1.267", "Cu -3.815 1.821 -1.267", "Cu 1.270 1.790 -3.848", "Cu -1.270 -1.791 -3.848"], "at_the_reference": ["Sb 0.000 0.000 0.000", "Cu 2.612 0.000 0.000", "Cu -2.612 0.000 0.000", "Cu 1.305 -1.843 1.323", "Cu 1.305 1.843 -1.323", "Cu -1.305 -1.843 1.323", "Cu -1.305 1.843 -1.323", "Cu 1.304 -1.844 -1.325", "Cu 1.304 1.844 1.325", "Cu -1.304 -1.844 -1.325", "Cu -1.304 1.844 1.325", "Cu 0.000 -0.001 -2.634", "Cu 0.000 0.001 2.634", "Cu 0.000 3.580 -0.001", "Cu 0.000 -3.580 0.001", "Cu 2.543 0.001 -2.562", "Cu 2.543 -0.001 2.562", "Cu -2.543 0.001 -2.562", "Cu -2.543 -0.001 2.562", "Cu -2.528 -3.576 0.000", "Cu -2.528 3.576 0.000", "Cu 3.804 -1.802 1.278", "Cu 3.804 1.802 -1.278", "Cu -3.804 -1.802 1.278", "Cu -3.804 1.802 -1.278", "Cu 0.000 -3.580 2.565", "Cu 0.000 3.580 -2.565", "Cu 0.000 3.582 2.563", "Cu 0.000 -3.582 -2.563", "Cu 1.266 -1.792 3.838"]}, "run_times": ["r²SCAN relaxation of the perfect crystal, in the DFT code (1 atoms): 12 s on 8 vCPUs (AMD EPYC).", "r²SCAN single points of the perfect crystal, in the DFT code (17 atoms): 338 s on 8 vCPUs (AMD EPYC).", "r²SCAN relaxations and single points along a slip, in the DFT code (17 atoms): 1,095 s on 16 vCPUs (AMD EPYC).", "a search of a guest's sites and forms on the learned potential PET-MAD (136 atoms): 65 s on 16 vCPUs (Intel Xeon).", "r²SCAN runs of the wide cell without a guest, in the DFT code, 2 runs (136 atoms): 125 to 1,100 s each on 16 vCPUs (AMD EPYC, Intel Xeon).", "r²SCAN relaxation and single point of a guest at one site, in the DFT code, 5 runs (136 atoms): 1,264 to 3,918 s each on 16 vCPUs (AMD EPYC, Intel Xeon).", "PBEsol search for the perfect crystal's volume, in the DFT code (1 atoms): 4 s on 8 vCPUs (AMD EPYC).", "PBEsol single points on r²SCAN's structures, in the DFT code, 3 runs (136 atoms): 552 to 954 s each on 16 vCPUs (Intel Xeon).", "RPBE search for the perfect crystal's volume, in the DFT code (1 atoms): 6 s on 8 vCPUs (AMD EPYC).", "RPBE single points on r²SCAN's structures, in the DFT code, 3 runs (136 atoms): 842 to 1,015 s each on 16 vCPUs (AMD EPYC 9755, Intel Xeon)."]}